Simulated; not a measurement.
{"formula": "BaSrTi2O6", "space_group": "Fm-3m", "property": "each d shell's own U and V, and the gap and moments with them", "method": {"name": "linear response for U and V in r²SCAN, starting from the crystal as relaxed in r²SCAN", "program": "dft", "settings": {"element": "Ti"}, "run_in": "r²SCAN+U+V", "as_run": ["The DFT code calculated U and V by linear response in r²SCAN, without spin and with no atom moved, and repeated that until they were self-consistent."], "by_quantity": ["band gap: r²SCAN with its own U and V"], "in_general": "U, the repulsion within a d shell, and V, that with the ligands' p shells, come from their occupations' response to shifted levels, self-consistently in r²SCAN, on the ground state's structure and magnetic order. A U belongs to its functional and orbitals, here the 2+ ions'. Gaps missed measured ones by 0.4 eV on average in chlorides, bromides and chalcogenides, and 1 in oxides. MnF₂'s is over 3 eV too narrow. The DFT code calculates the states, their responses and each U and V. Our own scripts take means, gaps and orbitals' shares from its outputs, and the middle of any V that it gives only as a range.", "caveats": ["U and V are calculated, but the orbitals on which they act were chosen here partly for giving gaps nearer to some measured ones, perhaps including this crystal's.", "The real crystal has Ba and Sr at random. This is an ordered cubic model of it, in which they alternate."]}, "notes": ["The DFT code calculated U and V by linear response in r²SCAN, without spin and with no atom moved, and repeated that until they were self-consistent."], "structure": {"cell": {"a": 7.905}, "sites": [["Ba", "4a", 0, 0, 0], ["Sr", "4b", 0.5, 0.5, 0.5], ["Ti", "8c", 0.25, 0.25, 0.25], ["O", "24d", 0, 0.25, 0.25]], "relaxed_in": "r²SCAN", "starting_structure": "a guess, made by putting Sr on some of the Ba sites of a supercell of BaTiO3"}, "values": {"mean_U_by_linear_response_in_r²SCAN_in_eV": 6.21, "mean_V_to_the_ligands_by_linear_response_in_r²SCAN_in_eV": 1.52, "band_gap_by_r²SCAN+U+V_in_eV": 3.56, "band_gap_by_r²SCAN+U_with_its_own_U_and_no_V_in_eV": 3.13, "largest_moment_of_an_atom_by_r²SCAN+U+V_in_μB": 0}, "notes_on_the_results": {"notes": ["U: Ti 6.21 eV. V: Ti–O 1.52 eV at 1.98 Å.", "Raising the d levels of one Ti atom drives electrons out of its shell at 0.309 per eV with the potential held, and at 0.119 once the other electrons have responded. U is roughly the difference of those two rates' reciprocals.", "Occupations of the natural d orbitals, out of 1: Ti, 1.89 electrons, 0.27 × 2, 0.14 × 3 of each spin.", "Band gap: U and V give 3.56 eV, the same U alone gives 3.13 eV, and plain r²SCAN gives 2.13 eV.", "Within 0.3 eV of the k-mesh's band edges, the valence band is 98% O p, and the conduction band 98% Ti d. Here d is counted on the 2+ ions' orbitals."]}, "run_times": {"this_calculation": ["r²SCAN+U+V self-consistent Hubbard parameters by DFPT with ground states and bands (10 atoms, 2×2×2 k-mesh, 2×2×2 q-mesh): 3.6 min on 4 vCPUs (Intel Xeon)."]}}